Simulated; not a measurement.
{"series": "Single impacts of an atom at 5 eV on a rearranged form of amorphous Si₃N₄ with NH₂ and NH, along the normal, aimed at a point 0.1 Å from the highest Si atom", "what_changes": "the projectile", "about": "These values are gathered from the members' own records, and the series may have further members that aren't given here. A pair of members is compared in the methods that have both. The methods disagree on it if two put it in opposite orders, each by more than any stated margin, and it's otherwise too close to tell if one is within that margin. Signs are counted likewise. A percentage is null where the mean size is within the margin. Agreement between methods doesn't show that they're right.", "quantities": [{"quantity": "the share of its energy that the projectile takes away, in %", "methods_and_checks": ["Each value is from one trajectory of a neutral atom into a slab at rest, by Born–Oppenheimer dynamics in VASP in the functional that is named. It hasn't been checked against measurements. The periodic cells are small, which can change what leaves and the damage. Such cells were tested against much larger ones with Ar, on a learned potential. Where either cell lost an atom off its top, both lost as many in about 70%. The counts of broken bonds differed by 28% of their mean. Bonds are judged by distance."], "members": [{"member": "H", "note": "In r²SCAN: The H stays, and once relaxed lies 0.2 Å above the host's top, bonded to 1 N (1.01 Å). Knocked off the top: H. Once relaxed, atoms of the slab that have moved by over 1 Å: 1 H (it began level with the host's top), of which 1 took a like atom's place (1 with no change of bonds, as when a group turns). The furthest move is 1.83 Å. Bonds between its remaining atoms that are broken: none. New ones: none. Its own record lists a doubt.", "r²SCAN": 0.0}, {"member": "O", "note": "In r²SCAN: The O stays, and once relaxed lies 0.4 Å beneath the host's top, bonded to 1 Si and 1 H (0.97 to 1.65 Å). Nothing leaves within 238 fs. Once relaxed, atoms of the slab that have moved by over 1 Å: 2 N and 5 H (the deepest began 2.6 Å beneath the host's top). The furthest move is 1.89 Å. Bonds between its remaining atoms that are broken: 1 Si–N and 1 N–H. New ones: none. Its own record lists a doubt.", "r²SCAN": 0.0}, {"member": "Cl", "note": "In r²SCAN: The Cl stays, and once relaxed lies 0.1 Å beneath the host's top, bonded to 1 Si (2.10 Å). Nothing leaves within 309 fs. Once relaxed, atoms of the slab that have moved by over 1 Å: 2 N and 4 H (the deepest began 2.6 Å beneath the host's top). The furthest move is 1.88 Å. Bonds between its remaining atoms that are broken: 1 Si–N. New ones: none. Its own record lists a doubt.", "r²SCAN": 0.0}]}, {"quantity": "the projectile's greatest depth beneath the host's highest atom, in Å", "methods_and_checks": ["Each value is from one trajectory of a neutral atom into a slab at rest, by Born–Oppenheimer dynamics in VASP in the functional that is named. It hasn't been checked against measurements."], "members": [{"member": "H", "note": "Its own record lists a doubt.", "r²SCAN": 0.42}, {"member": "O", "note": "Its own record lists a doubt.", "r²SCAN": 0.33}, {"member": "Cl", "note": "Its own record lists a doubt.", "r²SCAN": 0.39}]}, {"quantity": "the greatest kinetic energy of any of the slab's atoms, in eV", "methods_and_checks": ["Each value is from one trajectory of a neutral atom into a slab at rest, by Born–Oppenheimer dynamics in VASP in the functional that is named. It hasn't been checked against measurements."], "members": [{"member": "H", "note": "Its own record lists a doubt.", "r²SCAN": 1.75}, {"member": "O", "note": "Its own record lists a doubt.", "r²SCAN": 2.12}, {"member": "Cl", "note": "Its own record lists a doubt.", "r²SCAN": 1.79}]}, {"quantity": "the potential energy at the step with the greatest force on the projectile, in eV", "methods_and_checks": ["Single points in VASP on structures from one r²SCAN trajectory for each member, counted from the slab at rest and the projectile far away. All the methods share those structures, and what an impact leaves is partly chance, so their agreement doesn't make a jump between members a trend. No such energy has been checked against a measurement."], "members": [{"member": "H", "note": "Its own record lists a doubt.", "r²SCAN": 2.15, "r²SCAN+rVV10": 2.12, "PBEsol": 2.0, "RPBE": 2.25}, {"member": "O", "note": "Its own record lists a doubt.", "r²SCAN": 2.07, "r²SCAN+rVV10": 1.98, "PBEsol": 1.63, "RPBE": 1.95}, {"member": "Cl", "note": "Its own record lists a doubt.", "r²SCAN": 2.86, "r²SCAN+rVV10": 2.65, "PBEsol": 2.18, "RPBE": 3.56}], "agreement": {"margin": 0.2, "all methods": {"on_each_member's_sign": {"agree": 3, "disagree": 0}, "on_each_pair's_order": {"agree": 1, "disagree": 0, "too_close_to_tell": 2}}, "r²SCAN+rVV10 against r²SCAN": {"on_each_member's_sign": {"agree": 3, "disagree": 0}, "on_each_pair's_order": {"agree": 2, "disagree": 0, "too_close_to_tell": 1}, "mean_difference": -0.11, "mean_absolute_difference_as_percent_of_the_mean_size": 4.7, "mean_absolute_difference_in_changes_between_members_as_percent_of_their_mean_size": 22.8}, "PBEsol against r²SCAN": {"on_each_member's_sign": {"agree": 3, "disagree": 0}, "on_each_pair's_order": {"agree": 1, "disagree": 0, "too_close_to_tell": 2}, "mean_difference": -0.423, "mean_absolute_difference_as_percent_of_the_mean_size": 17.9, "mean_absolute_difference_in_changes_between_members_as_percent_of_their_mean_size": 67.1}, "RPBE against r²SCAN": {"on_each_member's_sign": {"agree": 3, "disagree": 0}, "on_each_pair's_order": {"agree": 2, "disagree": 0, "too_close_to_tell": 1}, "mean_difference": 0.227, "mean_absolute_difference_as_percent_of_the_mean_size": 13.0, "mean_absolute_difference_in_changes_between_members_as_percent_of_their_mean_size": 103.8}}}, {"quantity": "the lasting energy of the relaxed slab and of all that left it, in eV", "methods_and_checks": ["Single points in VASP on structures from one r²SCAN trajectory for each member, counted from the slab at rest and the projectile far away. All the methods share those structures, and what an impact leaves is partly chance, so their agreement doesn't make a jump between members a trend. No such energy has been checked against a measurement. The periodic cells are small, which can change what leaves and the damage. Such cells were tested against much larger ones with Ar, on a learned potential. Where either cell lost an atom off its top, both lost as many in about 70%. The counts of broken bonds differed by 28% of their mean. Bonds are judged by distance."], "members": [{"member": "H", "note": "Its own record lists a doubt.", "r²SCAN": 0.03, "r²SCAN+rVV10": 0.04, "PBEsol": 0.01, "RPBE": -0.02}, {"member": "O", "note": "Its own record lists a doubt.", "r²SCAN": -2.31, "r²SCAN+rVV10": -2.4, "PBEsol": -2.35, "RPBE": -2.06}, {"member": "Cl", "note": "Its own record lists a doubt.", "r²SCAN": -1.73, "r²SCAN+rVV10": -1.88, "PBEsol": -1.75, "RPBE": -1.39}], "agreement": {"margin": 0.3, "all methods": {"on_each_member's_sign": {"agree": 2, "disagree": 0, "too_close_to_tell": 1}, "on_each_pair's_order": {"agree": 3, "disagree": 0}}, "r²SCAN+rVV10 against r²SCAN": {"on_each_member's_sign": {"agree": 2, "disagree": 0, "too_close_to_tell": 1}, "on_each_pair's_order": {"agree": 3, "disagree": 0}, "mean_difference": -0.0767, "mean_absolute_difference_as_percent_of_the_mean_size": 6.1, "mean_absolute_difference_in_changes_between_members_as_percent_of_their_mean_size": 6.8}, "PBEsol against r²SCAN": {"on_each_member's_sign": {"agree": 2, "disagree": 0, "too_close_to_tell": 1}, "on_each_pair's_order": {"agree": 3, "disagree": 0}, "mean_difference": -0.0267, "mean_absolute_difference_as_percent_of_the_mean_size": 2.0, "mean_absolute_difference_in_changes_between_members_as_percent_of_their_mean_size": 0.9}, "RPBE against r²SCAN": {"on_each_member's_sign": {"agree": 2, "disagree": 0, "too_close_to_tell": 1}, "on_each_pair's_order": {"agree": 3, "disagree": 0}, "mean_difference": 0.18, "mean_absolute_difference_as_percent_of_the_mean_size": 15.7, "mean_absolute_difference_in_changes_between_members_as_percent_of_their_mean_size": 16.7}}}]}